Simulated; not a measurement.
{"formula": "ZrMn3Ni12", "space_group": "P4/mmm", "property": "magnetic ground state among collinear orders", "method": {"name": "r²SCAN", "program": "dft", "known_error": "On metals of V to Ni other than oxides and halides in our tests, it told rightly whether a magnet has a net moment or is an antiferromagnet in 82 of 96, made strong magnets' net moments 14% too large on average, and gave moments to 13 of 22 that have no magnetic order. Its competing phases and elements may have used any of our builds. Put on one zero, their energies agreed within 0.13 meV per atom in nine of ten, but about one magnetic run in fifty ended in another state."}, "notes": ["The moments are spins alone, and a site's is that within a sphere whose radius is about 0.4 of its atom's shortest bond.", "A label such as Mn1 counts that element's sites, in the structure's order.", "Moments that are too large can reverse the polarisation's sign, as they do in iron.", "In our tests r²SCAN made most magnetic metals' net moments too large, a few by over half. A weak moment can be several times too large, and even a large one may not be real."], "caution": "Some of these results are doubtful; see the notes after them.", "values": {"magnetic_order": "ferromagnetic", "kind_of_order_is_decided_in_this_method": false, "net_moment_μB_per_formula_unit": 16.34, "magnetisation_T": 1.03, "site_moments_μB": {"Zr": -0.1, "Mn1": 3.53, "Mn2": 3.6, "Ni2": 0.76, "Ni3": 0.65, "Ni4": 0.35, "Ni5": 0.75}, "spin_polarisation_at_fermi_level_percent": -23, "list_of_orders": [{"order": "parallel spins", "energy_meV_per_magnetic_atom": 0}, {"order": "spins opposed in none of the Mn1–Mn2 pairs at 3.47 Å, none of the Mn1–Mn1 pairs at 3.60 Å and all of the Mn2–Mn2 pairs at 7.35 Å", "energy_meV_per_magnetic_atom": 3.0}, {"order": "spins opposed in none of the Mn1–Mn2 pairs at 3.47 Å, 1/4 of the Mn1–Mn1 pairs at 3.60 Å and none of the Mn2–Mn2 pairs at 7.35 Å", "energy_meV_per_magnetic_atom": 58}, {"order": "spins opposed in all of the Mn1–Mn2 pairs at 3.47 Å, none of the Mn1–Mn1 pairs at 3.60 Å and none of the Mn2–Mn2 pairs at 7.35 Å", "energy_meV_per_magnetic_atom": 76}]}, "structure": {"cell": {"a": 3.605, "c": 14.28}, "sites": [["Zr", "1a", 0, 0, 0], ["Mn", "1b", 0, 0, 0.5], ["Mn", "2g", 0, 0, 0.2573], ["Ni", "1c", 0.5, 0.5, 0], ["Ni", "1d", 0.5, 0.5, 0.5], ["Ni", "2h", 0.5, 0.5, 0.255], ["Ni", "4i", 0, 0.5, 0.1342], ["Ni", "4i", 0, 0.5, 0.3781]], "relaxed_in": "r²SCAN", "starting_structure": "a guess, made by putting other elements into a known structure and scaling its cell"}, "ground_state": {"method": "r²SCAN", "program": "dft", "energy_above_hull_meV_per_atom": 28}, "notes_on_the_results": {"notes": ["By their coarse meshes of k-points, the list's energies can be several meV off.", "The polarisation is averaged over about 0.1 eV, and is negative since it favours the minority spin.", "The magnetic order is undecided, since the lowest states are too close to rank with confidence. One of them has opposed spins and no net moment, and the values are for another.", "This is the lowest state found from 15 collinear starts. The list's distances and energies, per magnetic atom, are from rougher runs with fewer k-points, on the structure relaxed from parallel spins. With the two compared states relaxed and with the full k-points, the best other state lies 3.6 meV per magnetic atom higher. The list leaves out further states, from +78 up. The atoms that count as magnetic here are all of the Mn and 7/12 of the Ni."]}}